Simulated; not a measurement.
{"property": "segregation of a dopant, solute or vacancy to a planar fault", "host": "Pt", "host_structure": "fcc", "fault": "top of the slip by 1/6[1 1 -2] on (1 1 1)", "guest": "Y on a site of Pt", "series": ["Guests on sites of Pt at the top of the slip by 1/6[1 1 -2] on (1 1 1) in fcc Pt"], "definition": "A segregation energy is that of the cell with the guest at a site, less that with it at the reference, 10.3 Å from the fault's middle. A negative one means that the fault binds the guest. The crystal has slipped by 0.88 of the vector, where its energy is highest, so a negative one lowers the barrier to slip.", "method": "r²SCAN, with plane waves and PAW, in a fixed periodic cell of 120 sites, in which the faults lie 23 Å apart and the guest 9.7 Å from its images. The learned potential PET-MAD, which knows no charge, relaxed 15 starts, with the guest or its neighbours pushed off each site. r²SCAN relaxed every atom, from each ideal site, keeping each start's symmetry, with each atomic plane's centre held sideways. The plane waves faded out smoothly about a cutoff of 570 eV, with Gaussian smearing of 0.2 eV, and energies are taken to zero width. It was relaxed on 4×4×1 k-points, and its energy is on 7×7×2. The DFT code's search for lower electronic states ran on each final structure, on the coarser mesh, and included magnetic ones. PBEsol and RPBE repeated the main sites as single points on r²SCAN's structures, at 330 and 330 eV. The structures were scaled by 0.994 for PBEsol and 1.013 for RPBE, which brings the pure host to that functional's own volume. There is no spin–orbit coupling, and no vibration or temperature. Neighbours are listed out to 3.40 Å, or to 1.22 times the nearest one's distance if that is more.", "known_errors": "These segregation energies haven't been checked against measurements. Wider or longer cells, or denser k-meshes, moved the energies of ten substitutional solutes in nonmagnetic elemental metals by 0.005 eV (5%) on average, and at most by 0.02. Larger cells weren't tried in compounds. A search with three times the starts and no symmetry changed one of 13 cases drawn at random, none of them an interstitial, by over 0.01 eV. That was Ni in TiN, by 0.06, which can leave its site in several directions. A metal's expansion is an estimate, corrected by the finer mesh's stress and a guessed stiffness, and can differ by 0.05 Å from its relaxed structure's.", "segregation_energy_on_the_site_nearest_the_fault's_middle_eV": {"r2SCAN": -0.277, "PBEsol": -0.254, "RPBE": -0.243}, "agreement": "The methods agree on the sign. They span 0.034, or 13% of their mean size.", "sites": [{"height_ang": -1.17, "segregation_energy_eV": {"r2SCAN": -0.277, "PBEsol": -0.254, "RPBE": -0.243}, "r2SCAN": {"without_the_guest": {"neighbours_ang": "8 Pt at 2.787, 3 Pt at 2.806, 1 Pt at 2.950", "bader_charge_e": -0.01}, "neighbours_ang": "2 Pt at 2.815, 2 Pt at 2.822, 2 Pt at 2.829, 2 Pt at 2.846, 1 Pt at 2.874, 2 Pt at 2.881, 1 Pt at 2.914", "move_off_the_site_ang": 0.09, "bader_charge_e": 1.76, "segregation_on_the_coarser_mesh_eV": -0.28}}, {"height_ang": -3.47, "segregation_energy_eV": {"r2SCAN": -0.23, "PBEsol": -0.204, "RPBE": -0.197}, "r2SCAN": {"without_the_guest": {"neighbours_ang": "3 Pt at 2.782, 6 Pt at 2.787, 3 Pt at 2.806", "bader_charge_e": 0.01}, "neighbours_ang": "2 Pt at 2.811, 4 Pt at 2.818, 2 Pt at 2.824, 1 Pt at 2.833, 3 Pt at 2.867", "move_off_the_site_ang": 0.1, "bader_charge_e": 1.76, "segregation_on_the_coarser_mesh_eV": -0.233}}, {"height_ang": -5.74, "segregation_energy_eV": {"r2SCAN": -0.037}, "r2SCAN": {"without_the_guest": {"neighbours_ang": "6 Pt at 2.784, 6 Pt at 2.787", "bader_charge_e": 0.0}, "neighbours_ang": "6 Pt at 2.812, 3 Pt at 2.819, 3 Pt at 2.828", "move_off_the_site_ang": 0.0, "bader_charge_e": 1.75, "segregation_on_the_coarser_mesh_eV": -0.043}}, {"height_ang": -8.01, "segregation_energy_eV": {"r2SCAN": 0.005}, "r2SCAN": {"without_the_guest": {"neighbours_ang": "12 Pt at 2.786", "bader_charge_e": 0.0}, "neighbours_ang": "6 Pt at 2.813, 4 Pt at 2.825, 2 Pt at 2.828", "move_off_the_site_ang": 0.01, "bader_charge_e": 1.75, "segregation_on_the_coarser_mesh_eV": -0.003}}, {"height_ang": -10.29, "role": "the reference", "stands_at_eV": 0.0, "r2SCAN": {"without_the_guest": {"neighbours_ang": "12 Pt at 2.787", "bader_charge_e": 0.0}, "neighbours_ang": "6 Pt at 2.814, 5 Pt at 2.827, 1 Pt at 2.830", "move_off_the_site_ang": 0.0, "bader_charge_e": 1.75}}], "change_in_the_fault's_energy_for_each_percent_of_those_sites_mJ_per_m2": {"about": "It's an estimate for dilute guests spread at random, with no segregation. One part sums the energies on the 6 atomic planes of Pt nearest the fault, and is uncertain by about 0.7, from the reference alone. The other is from the fault's own stress, as each per cent changes the lattice by +0.163%, taken as alike along all axes.", "r2SCAN": -18.8, "its_parts": {"from_the_sites": -25.9, "from_the_lattice": 7.1}}, "relaxation_volume_at_the_reference_from_the_cell's_pressure_r2SCAN_ang3": 7.5, "clean_fault_r2SCAN": {"energy_mJ_per_m2": 338, "expansion_along_the_normal_ang": 0.09, "volume_for_each_site_ang3": 15.37}, "perfect_crystal_r2SCAN": {"space_group": "Fm-3m (225)", "unstrained_cell_to_which_the_indices_refer": {"a_ang": 3.942, "b_ang": 3.942, "c_ang": 3.942, "alpha": 90.0, "beta": 90.0, "gamma": 90.0}, "bulk_modulus_at_fixed_shape_and_sites_GPa": 271}, "structures_r2SCAN": {"about": "The atoms are those nearest the guest, in Å from it, with z along the fault's normal.", "cell_ang": [[8.361, -4.827, 0.0], [0.0, 9.655, 0.0], [-0.167, 1.513, 22.847]], "at_a_height_of_-1.17_ang": ["Y 0.000 0.000 0.000", "Pt -1.379 2.452 -0.068", "Pt 1.436 -2.422 -0.074", "Pt 1.308 -0.943 2.316", "Pt -0.160 1.602 2.318", "Pt -1.419 -2.444 -0.092", "Pt -2.828 -0.012 -0.088", "Pt 1.424 2.460 -0.091", "Pt 2.846 0.000 -0.094", "Pt -1.388 -0.805 -2.385", "Pt 0.012 1.619 -2.380", "Pt 1.411 -0.804 -2.381", "Pt -1.577 -0.913 2.274", "Pt 2.597 1.498 2.242", "Pt -2.917 1.503 2.251", "Pt -0.155 -3.281 2.249", "Pt -2.765 1.614 -2.382", "Pt 0.015 -3.207 -2.383", "Pt 2.791 1.611 -2.390", "Pt -0.155 -0.091 4.559", "Pt 1.234 3.958 2.257", "Pt 4.046 -0.914 2.255", "Pt -4.153 2.418 -0.096", "Pt 0.020 -4.808 -0.095", "Pt -1.561 3.968 2.260", "Pt -4.178 -2.416 -0.107", "Pt 2.658 -3.339 2.258", "Pt -2.776 -3.212 -2.408", "Pt -1.375 4.027 -2.400", "Pt 2.803 -3.206 -2.401"], "at_the_reference": ["Y 0.000 0.000 0.000", "Pt 1.406 2.436 0.004", "Pt 2.813 -0.002 0.002", "Pt -1.407 2.435 0.005", "Pt -2.814 -0.003 0.003", "Pt 1.406 -2.439 0.001", "Pt -1.407 -2.439 0.001", "Pt -0.001 1.628 -2.310", "Pt 1.410 0.812 2.312", "Pt 1.412 -0.818 -2.309", "Pt -1.412 -0.817 -2.309", "Pt -1.411 0.812 2.313", "Pt -0.001 -1.632 2.312", "Pt 2.782 1.606 -2.277", "Pt -2.783 1.606 -2.276", "Pt 2.783 -1.609 2.280", "Pt 0.000 3.213 2.282", "Pt -2.784 -1.609 2.280", "Pt -0.001 -3.217 -2.278", "Pt 4.180 2.412 0.002", "Pt 0.000 4.826 0.003", "Pt 4.180 -2.416 0.003", "Pt -1.394 4.025 -2.286", "Pt 4.183 -0.808 -2.286", "Pt -4.182 0.806 2.289", "Pt 2.790 3.218 2.290", "Pt 2.791 -3.221 -2.286", "Pt -2.790 3.218 2.290", "Pt 1.393 0.803 -4.562", "Pt -2.791 -3.221 -2.286"]}, "run_times": ["r²SCAN relaxation of the perfect crystal, in the DFT code (1 atoms): 16 s on 8 vCPUs (AMD EPYC).", "r²SCAN single points of the perfect crystal, in the DFT code (10 atoms): 279 s on 8 vCPUs (AMD EPYC).", "r²SCAN relaxations and single points along a slip, in the DFT code, 2 runs (10 atoms): 552 to 7,448 s each on 16 vCPUs (Intel Xeon, Intel Xeon 6975P-C).", "a search of a guest's sites and forms on the learned potential PET-MAD (120 atoms): 52 s on 16 vCPUs (AMD EPYC).", "r²SCAN runs of the wide cell without a guest, in the DFT code, 2 runs (120 atoms): 335 to 2,115 s each on 16 vCPUs (AMD EPYC 9755, Intel Xeon 6975P-C).", "r²SCAN relaxation and single point of a guest at one site, in the DFT code, 4 runs (120 atoms): 98 to 105 s each on one H100.", "r²SCAN relaxation and single point of a guest at one site, in the DFT code (120 atoms): 2,443 s on 32 vCPUs (AMD EPYC 9755).", "PBEsol search for the perfect crystal's volume, in the DFT code (1 atoms): 5 s on 8 vCPUs (AMD EPYC).", "PBEsol single points on r²SCAN's structures, in the DFT code, 3 runs (120 atoms): 1,127 to 1,621 s each on 16 vCPUs (AMD EPYC 9755, Intel Xeon).", "RPBE search for the perfect crystal's volume, in the DFT code (1 atoms): 5 s on 8 vCPUs (AMD EPYC).", "RPBE single points on r²SCAN's structures, in the DFT code, 3 runs (120 atoms): 1,190 to 1,283 s each on 16 vCPUs (AMD EPYC 9755)."]}